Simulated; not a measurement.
{"series": "Local modes of Y_Al–H_i in wurtzite AlN, by charge", "what_changes": "the charge", "about": "These values are gathered from the members' own records, and the series may have further members that aren't given here. A pair of members is compared in the methods that have both. The methods disagree on it if two put it in opposite orders, each by more than any stated margin, and it's otherwise too close to tell if one is within that margin. Signs are counted likewise. A percentage is null where the mean size is within the margin. Agreement between methods doesn't show that they're right.", "quantities": [{"quantity": "the harmonic wavenumber of the highest local vibrational mode of the defect's light atoms and their neighbours, in cm⁻¹", "methods_and_checks": ["Plane-wave PAW DFT in VASP, by finite displacements, in cells of 64 to 224 sites. Each method relaxes the defect itself, on one fixed lattice. A mode counts as local only outside the host's phonon bands, so a defect with none may still vibrate faster than one whose mode lies in a gap between them. Another method's value is for the mode that is highest in r²SCAN, though it may not be that method's own highest. It's r²SCAN's value times their ratio, which may be from a smaller cell or fewer k-points. A small v is a vacancy. For modes of H, r²SCAN passed a check against 43 measured lines, mostly stretches, in Si, Ge, III–V and II–VI compounds and oxides. Taking the anharmonic fundamental where one is given, it was 3.3% off on average and 12% at worst, and its changes between defects in one host were 15% off, with the right sign in all 61 that were over 3%. Ten of those stretches have only a harmonic value, which was 5% too high on average. With the same anharmonic shifts, HSE06 was about 4% off (mostly too high), PBEsol 6% (mostly too low) and RPBE 3%."], "members": [{"member": "-1", "note": "In r²SCAN it lies 97% above the host's phonon bands. The light atom with the largest share is H (98%), which is nearest to Al at 1.77 Å and Al at 1.77 Å.", "r²SCAN": 1771.0, "HSE06": 1762.0, "PBEsol": 1704.0, "RPBE": 1717.0}, {"member": "+1", "note": "In r²SCAN it lies 273% above the host's phonon bands. The light atom with the largest share is H (94%), which is nearest to N at 1.02 Å.", "r²SCAN": 3349.0, "HSE06": 3382.0, "PBEsol": 3163.0, "RPBE": 3248.0}], "agreement": {"margin": 10.0, "all methods": {"on_each_member's_sign": {"agree": 2, "disagree": 0}, "on_each_pair's_order": {"agree": 1, "disagree": 0}}, "HSE06 against r²SCAN": {"on_each_member's_sign": {"agree": 2, "disagree": 0}, "on_each_pair's_order": {"agree": 1, "disagree": 0}, "mean_difference": 12.0, "mean_absolute_difference_as_percent_of_the_mean_size": 0.8, "mean_absolute_difference_in_changes_between_members_as_percent_of_their_mean_size": 2.7}, "PBEsol against r²SCAN": {"on_each_member's_sign": {"agree": 2, "disagree": 0}, "on_each_pair's_order": {"agree": 1, "disagree": 0}, "mean_difference": -126.0, "mean_absolute_difference_as_percent_of_the_mean_size": 4.9, "mean_absolute_difference_in_changes_between_members_as_percent_of_their_mean_size": 7.5}, "RPBE against r²SCAN": {"on_each_member's_sign": {"agree": 2, "disagree": 0}, "on_each_pair's_order": {"agree": 1, "disagree": 0}, "mean_difference": -77.5, "mean_absolute_difference_as_percent_of_the_mean_size": 3.0, "mean_absolute_difference_in_changes_between_members_as_percent_of_their_mean_size": 3.0}}}]}